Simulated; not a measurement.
{"formula": "BaYPd10", "space_group": "Pmmm", "property": "plasma frequency and Fermi velocity", "method": {"name": "r²SCAN", "program": "The DFT code and BoltzTraP2 26.3.1", "known_error": "In our tests on 28 metals, its plasma frequencies missed the measured ones by 13% in the median and were mostly too high, most of all in the magnets Fe and FeSn, at 1.7 and 2.6 times the measured."}, "notes": ["BoltzTraP2 interpolated the bands from 2820 irreducible k-points. The sums over the Fermi surface are at 300 K, without spin–orbit coupling. The plasma frequency is Drude's, unscreened. All electrons are taken to have one mean free path λ, which isn't calculated. Correlations that make electrons heavier are left out."], "values": {"plasma_frequency_eV": 3.74, "rms_fermi_velocity_1e5_m_per_s": 3.2, "resistivity_times_mean_free_path_1e-16_ohm_m2": 12.7, "lowest_plasma_frequency_eV": 2.83, "highest_plasma_frequency_eV": 4.61, "resistivity_times_mean_free_path_along_best_axis_1e-16_ohm_m2": 8.31, "resistivity_times_mean_free_path_along_worst_axis_1e-16_ohm_m2": 21.7}, "structure": {"cell": {"a": 4.458, "b": 5.346, "c": 9.333}, "sites": [["Ba", "1a", 0, 0, 0], ["Y", "1g", 0, 0.5, 0.5], ["Pd", "1d", 0.5, 0, 0.5], ["Pd", "1f", 0.5, 0.5, 0], ["Pd", "2q", 0, 0, 0.3448], ["Pd", "2r", 0, 0.5, 0.1868], ["Pd", "4v", 0.5, 0.2528, 0.258]], "relaxed_in": "r²SCAN", "starting_structure": "a guess, made by putting other elements into a known structure and scaling its cell"}, "ground_state": {"method": "r²SCAN", "program": "dft", "energy_above_hull_meV_per_atom": 36, "magnetic_order": "none"}, "notes_on_the_results": {"notes": ["The plasma frequency is 4.61 eV along a, 3.58 along b and 2.83 along c, with a root mean square of 3.74. On their own k-mesh, these sums have 0.97 states per eV and atom at the Fermi level.", "The resistivity times λ is 8.31 × 10⁻¹⁶ Ω m² along a, 14.3 along b and 21.7 along c, with a harmonic mean of 12.7."]}, "run_times": {"this_property": ["r²SCAN single point with band energies, 13 runs (12 atoms, 210 k-points): from 13 s (bands at 72 k-points) to 47 s (bands at 320 k-points) on 16 vCPUs, summing to 7.2 min.", "BoltzTraP2, band interpolation and Boltzmann transport, 5 runs (12 atoms): from 4 s (7 bands, 72 irreducible k-points) to 68 s (8 bands, 2,820 irreducible k-points) on 4 vCPUs (AMD EPYC), summing to 93 s.", "Together these used 2.0 vCPU-hours."]}}